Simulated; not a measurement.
{"formula": "Ca8AuAs5", "space_group": "I-4", "property": "orbital make-up of the electronic states", "method": {"name": "r²SCAN+rVV10, with Löwdin's projections of the states", "program": "our DFT code", "known_error": "In our tests on 61 crystals, our DFT code and VASP agreed within 0.05 eV on a centre and 1 point on a share nine times in ten, but another choice of orbitals often changes a share by 10 to 60% of itself, and typically moves a centre by 0.1 eV, or by 0.3 for an early metal's d and 0.7 for a metal's p."}, "notes": ["Our DFT code projects the states on free atoms' orbitals, made orthogonal by Löwdin's method, and our own script averages over energy, so counts and shares are approximate.", "A shell's centre is the mean energy of the middle 80% of its filled states, over all its element's atoms, and its marks are the means around their 10% and 90% points. Its count includes its share of the bonds, so a formally empty shell has one too.", "Energies are from the valence-band top, and states are counted down to −12 eV, or −17 for As 4s and As 4p. A shell may have gaps between its marks, so its centre is a mean and needn't be a level. Weight in a distant band can pull a mark far out, and the centre too.", "The shares of the highest filled and the lowest empty state are means over any states that are degenerate with them. Those within 0.3 eV can differ, since a flatter band nearby can outweigh that state.", "The rest of the states lies in shells that aren't named, such as most elements' outer s, or in no orbital, as between the atoms. Most metals' empty p shells aren't projected on, so their neighbours' counts and shares take in part of that weight.", "The empty d shell of Ca is projected on for the shares, and not for the counts.", "The d shell of Ca is wide enough to take in part of the neighbours' states, so its weight in the filled states can be too high.", "These states are calculated without spin–orbit coupling, which would split Au 5d.", "The remaining notes are on the crystal's structure and ground state.", "The gap in r²SCAN+rVV10 is typically 20 to 30% too narrow, by our tests.", "With spin–orbit coupling a gap in r²SCAN+rVV10 is usually too narrow, so it needn't be nearer the real one than the gap without."], "values": {"filled_shells": {"Au 5d": {"electrons_per_atom": 9.9, "centre_eV": -4.22, "lower_mark_eV": -4.3, "upper_mark_eV": -4.1}, "As 4s": {"electrons_per_atom": 1.8, "centre_eV": -9.4, "lower_mark_eV": -9.7, "upper_mark_eV": -8.6}, "As 4p": {"electrons_per_atom": 4.9, "centre_eV": -1.27, "lower_mark_eV": -2.5, "upper_mark_eV": -0.4}}, "shares_within_0.3_eV_of_the_valence_band_top_percent": {"As 4p": 72, "Ca 3d": 24, "the rest": 4}, "shares_within_0.3_eV_of_the_conduction_band_bottom_percent": {"Ca 3d": 56, "As 4p": 7, "As 4s": 2, "the rest": 34}, "shares_of_the_highest_filled_state_percent": {"As 4p": 69, "Ca 3d": 26, "the rest": 4}, "shares_of_the_lowest_empty_state_percent": {"Ca 3d": 53, "As 4p": 7, "As 4s": 2, "the rest": 38}}, "structure": {"cell": {"a": 8.938, "c": 8.854}, "sites": [["Ca", "8g", 0.0729, 0.3324, 0.9462], ["Ca", "8g", 0.072, 0.1877, 0.3161], ["Au", "2a", 0, 0, 0], ["As", "2c", 0, 0.5, 0.25], ["As", "8g", 0.1342, 0.2514, 0.6315]], "relaxed_in": "r²SCAN+rVV10", "starting_structure": "a guess, made by putting other elements into another crystal's structure, and relaxing or resizing it with learned potentials"}, "ground_state": {"method": "r²SCAN+rVV10", "program": "our DFT code", "energy_above_hull_meV_per_atom": 0, "magnetic_order": "none"}, "run_times": {"this_property": ["Our DFT code, r²SCAN+rVV10 single point with density of states, 2 runs (14 atoms, 4×4×4 k-mesh, 9×9×9 k-mesh for the density of states): 50 to 51 s each on 16 vCPUs (AMD EPYC).", "Of these, the runs added for the analysis of the shells (methods run: r²SCAN+rVV10) used 13 vCPU-minutes.", "Of these, the runs added for the analysis of the band edges (methods run: r²SCAN+rVV10) used 14 vCPU-minutes.", "A calculation may also rest on runs that weren't added for it."]}}